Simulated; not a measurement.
{"material": "Fm-3m Ni(100) on I4₁/amd TiO₂(112)", "family": "metals on semiconductors and insulators", "design": {"substrate": "TiO2 I4_1/amd", "film": "Ni", "fit": 1}, "method": "One abrupt interface between two stoichiometric slabs in vacuum, at 0 K, with the film strained to the substrate. Indices are on the axes of each space group's standard setting. Each crystal was relaxed beforehand in r²SCAN+rVV10 in VASP. The learned potential PET-MAD ranked its faces and endings, and with D3 chose the arrangement, and but for magnetic metals and some other magnets set the film's thinning and inner displacements and each slab's far face, which DFT holds as they are. r²SCAN+rVV10 in our DFT code (PAW, 480 eV, dipole correction) relaxed up to 6 Å on each side of the interface, and the same atoms of each slab alone, for up to three pairs of endings. The values are those of the pair with the highest work of separation less the cost of its two cuts, which is the potential's less what the bare slabs gain in DFT. Band edges are those of the unstrained bulk crystals in HSE06, plus any spin–orbit shift from r²SCAN in VASP, lined up by the atoms' potentials in each slab's middle, and followed to the interface along any field there.", "check_against_measurements": {"summary": "The barriers were compared with published measurements on 249 pairs, whatever face was measured and with a pair's two barriers related by its measured gap, and were 0.45 eV off for electrons and 0.53 for holes (root mean square), with the largest misses on wide gaps. Their differences between two substrates under one metal beat predicting none, though for electrons only narrowly without the gaps of over 5 eV, but those between two metals on one substrate didn't: they were 0.44 eV off against 0.38, though 70% of those measured at 0.2 eV or more had the right sign. The works were compared with those of 62 pairs, mostly from liquid drops on ceramics or glass and then raised by 28% (the median by which the solid metals' calculated surface energies exceed their liquids' measured surface tensions), and were 0.76 J/m² too high on average, most of all on nitrides, SiC and diamond, and their differences were worse than predicting none (1.04 against 0.54 J/m²). The dipole is unchecked. Where two metals' barriers were calculated to differ by 0.65 eV or more, the measured difference was typically a third of that, so a ranking of metals is the calculation's, and may not hold in real contacts. The 25 electron barriers that were calculated at 0.6 eV or less, with 1.5 eV or more for holes, were 0.5 eV too low on average. About a fifth of the library was added after this comparison: most of its magnets, ordered alloys and semimetals, every crystal of over 24 atoms, and those with Pr, Nd or a noble gas. Eleven electron barriers with those metals, seven of them Cr's, were then 0.77 eV off, or 0.43 without Cr on BN, which was 2.2 eV too low. Three more were stopped unfinished.", "properties": {"electron barrier": {"bar": "missed, with an error in a change of substrate of 0.63 eV, against a bar of 0.40 and 1.31 for predicting no change", "least_change_taken_as_resolved": "0.65 eV"}, "hole barrier": {"bar": "missed, with an error in a change of substrate of 0.80 eV, against a bar of 0.40 and 1.71 for predicting no change", "least_change_taken_as_resolved": "0.8 eV"}}, "failed": {"a barrier's change between two metals on one substrate": "an error of 0.44 eV, against a bar of 0.40 and 0.38 for predicting no change", "work of separation": "an error in a change of 1.04 J/m², against a bar of 0.45 and 0.54 for predicting no change"}}, "known_limit": "Against measurements of liquid metals on crystals with a gap, this method's works of separation did worse than predicting no change. They are those of ideal, clean faces, and can be many times the measured ones, above all on diamond, SiC and nitrides. Our DFT code often warns that a k-mesh, which is shifted off Γ, lacks the crystal's symmetry. For 107 bulk crystals with that warning, the HSE06 gaps were within 0.1 eV of VASP's. Its effect on the slabs is untested.", "warnings": ["Nothing tests how far the two crystals would react in time, or whether this interface could be grown. Other faces, endings or oxygen contents can give very different values."], "caution": "Some of these results are doubtful; see the notes after them.", "substrate": {"formula": "TiO2", "space_group": "I4_1/amd", "lattice_lengths_A": [3.785, 3.785, 9.516], "face": "(112)", "cells_in_the_ending": 1, "outer_planes_before_relaxing": "O₂, Ti₂ at 1.0 Å, O₂ at 1.9 Å, O₂ at 2.3 Å", "on_the_relaxed_bare_face": "each element's outermost atom lies at a depth of 0.0 Å for O and 1.0 Å for Ti", "hse06_gap_eV": 3.59, "r2scan_rvv10_gap_without_spin_orbit_coupling_eV": 2.48, "spin_orbit_coupling_included": false, "bare_ionisation_energy_eV": 8.77, "bare_electron_affinity_eV": 5.17}, "film": {"formula": "Ni", "space_group": "Fm-3m", "lattice_lengths_A": [3.469, 3.469, 3.469], "face": "(100)", "cells_in_the_ending": 1, "outer_planes_before_relaxing": "Ni, Ni at 1.7 Å", "note": "The lattice lengths are the unstrained crystal's, and the bare levels the strained film's.", "bare_work_function_eV": 5.08}, "fit": "5 cells of Ni(100) on 1 of TiO₂(112), with [031] along [1-10], in 29.2 Å² and 83 atoms; the film is strained by −0.5% and −2.4% in the plane and +1.6% along its normal", "values": {"electron_barrier_eV": 0.25, "hole_barrier_eV": 3.35, "work_of_separation_J_per_m2": 1.57, "shortest_distance_across_A": 1.9, "interface_dipole_eV": -0.34}, "standard_errors": {"electron_barrier_eV": 0.2, "hole_barrier_eV": 0.2, "interface_dipole_eV": 0.2}, "definitions": {"electron_barrier_eV": "The substrate's conduction edge less the Fermi level.", "hole_barrier_eV": "The Fermi level less the substrate's valence edge.", "work_of_separation_J_per_m2": "The energy to part the interface into two relaxed slabs, with the film still strained.", "shortest_distance_across_A": "The shortest distance between an atom of the substrate and one of the film.", "interface_dipole_eV": "How far joining raises the film's levels against the substrate's, from where a common vacuum level puts them.", "standard_errors": "Rough allowances for tied endings, a field in a slab, charge in r²SCAN's bands or a semimetal's gap on the k-mesh. They aren't statistical, and leave out the method's own error."}, "search": ["the learned potential PET-MAD, with D3's dispersion, relaxed 32 placings, and has a work of separation of 1.61 J/m² for this one", "TiO₂ ends, before relaxing and in one cell of its face, in O₂, Ti₂ at 1.0 Å, O₂ at 1.9 Å, O₂ at 2.3 Å", "in the search, ferromagnetic Ni kept its bulk's structure throughout"], "other_endings": [], "bonding": "shortest distance across 1.90 Å (Ni–O, the film's atom first); contacts within 1.17 times their covalent radii and 0.7 Å of both atoms' shortest: Ni–O 13.7 per nm² at 1.90–1.95 Å, Ni–Ti 6.8 per nm² at 2.61–3.29 Å", "structure": {"cell_A": [[5.353, 0.0, 0.0], [0.0, 5.459, 0.0], [0.0, 0.0, 43.2]], "symbols": "O O Ti Ti O O O O Ti Ti O O O O Ti Ti O O O O Ti Ti O O O O Ti Ti O O O O Ti Ti O O O O Ti Ti O O O O Ti Ti O O Ni Ni Ni Ni Ni Ni Ni Ni Ni Ni Ni Ni Ni Ni Ni Ni Ni Ni Ni Ni Ni Ni Ni Ni Ni Ni Ni Ni Ni Ni Ni Ni Ni Ni Ni", "substrate_atoms": 48, "positions_from_the_learned_potential_A": [[4.09, 4.95, 6.53], [5.28, 2.22, 6.52], [4.23, 1.0, 7.51], [5.14, 3.73, 7.51], [0.07, 0.15, 8.5], [3.95, 2.88, 8.51], [1.33, 3.52, 8.77], [2.68, 0.79, 8.77], [1.42, 5.18, 9.79], [2.59, 2.45, 9.79], [2.69, 4.19, 10.76], [1.33, 1.46, 10.76], [3.99, 2.12, 11.14], [0.02, 4.85, 11.14], [4.01, 3.83, 12.1], [5.35, 1.1, 12.1], [5.35, 2.83, 13.08], [4.01, 0.1, 13.08], [1.34, 0.79, 13.46], [2.68, 3.52, 13.46], [1.34, 2.52, 14.44], [2.68, 5.25, 14.44], [2.68, 1.52, 15.41], [1.34, 4.25, 15.41], [4.01, 4.94, 15.8], [5.35, 2.21, 15.8], [4.01, 1.21, 16.77], [5.35, 3.94, 16.77], [5.35, 0.21, 17.74], [4.01, 2.94, 17.74], [1.34, 3.62, 18.13], [2.68, 0.9, 18.13], [1.34, 5.35, 19.1], [2.68, 2.62, 19.1], [2.71, 4.35, 20.07], [1.32, 1.62, 20.08], [4.0, 2.27, 20.49], [0.01, 5.01, 20.49], [4.03, 4.01, 21.42], [5.35, 1.28, 21.43], [5.26, 2.95, 22.5], [4.13, 0.23, 22.53], [1.38, 0.99, 22.74], [2.63, 3.76, 22.7], [1.38, 2.79, 23.69], [2.66, 0.07, 23.71], [2.75, 1.79, 24.65], [1.33, 4.43, 24.68], [2.61, 4.68, 36.68], [2.08, 3.04, 34.91], [2.61, 4.68, 33.15], [2.08, 3.04, 31.39], [2.61, 4.68, 29.63], [2.08, 3.04, 27.87], [2.61, 4.68, 26.1], [3.69, 2.5, 36.68], [3.15, 0.86, 34.91], [3.69, 2.5, 33.15], [3.15, 0.86, 31.39], [3.69, 2.5, 29.63], [3.15, 0.86, 27.87], [3.69, 2.5, 26.1], [0.47, 3.59, 36.68], [5.29, 1.95, 34.91], [0.47, 3.59, 33.15], [5.29, 1.95, 31.39], [0.47, 3.59, 29.63], [5.29, 1.95, 27.87], [0.47, 3.59, 26.1], [1.54, 1.41, 36.68], [1.01, 5.23, 34.91], [1.54, 1.41, 33.15], [1.01, 5.23, 31.39], [1.54, 1.41, 29.63], [1.01, 5.23, 27.87], [1.54, 1.41, 26.1], [4.76, 0.31, 36.68], [4.22, 4.14, 34.91], [4.76, 0.31, 33.15], [4.22, 4.14, 31.39], [4.76, 0.31, 29.63], [4.22, 4.14, 27.87], [4.76, 0.31, 26.1]], "relaxed_positions_A": [[4.09, 4.95, 6.53], [5.28, 2.22, 6.52], [4.23, 1.0, 7.51], [5.14, 3.73, 7.51], [0.07, 0.15, 8.5], [3.95, 2.88, 8.51], [1.33, 3.52, 8.77], [2.68, 0.79, 8.77], [1.42, 5.18, 9.79], [2.59, 2.45, 9.79], [2.69, 4.19, 10.76], [1.33, 1.46, 10.76], [3.99, 2.12, 11.14], [0.02, 4.85, 11.14], [4.01, 3.83, 12.1], [5.35, 1.1, 12.1], [5.35, 2.83, 13.08], [4.01, 0.1, 13.08], [1.34, 0.79, 13.46], [2.68, 3.52, 13.46], [1.34, 2.52, 14.44], [2.68, 5.25, 14.44], [2.68, 1.52, 15.41], [1.34, 4.25, 15.41], [4.01, 4.94, 15.8], [5.35, 2.21, 15.8], [4.01, 1.21, 16.77], [5.35, 3.94, 16.77], [5.35, 0.21, 17.74], [4.01, 2.94, 17.74], [1.34, 3.62, 18.13], [2.68, 0.9, 18.13], [1.34, 5.35, 19.1], [2.68, 2.62, 19.1], [2.7, 4.36, 20.06], [1.32, 1.62, 20.08], [4.0, 2.28, 20.48], [0.01, 5.02, 20.48], [4.02, 4.02, 21.41], [5.35, 1.29, 21.42], [5.26, 2.97, 22.49], [4.12, 0.24, 22.51], [1.36, 0.98, 22.74], [2.63, 3.76, 22.7], [1.38, 2.8, 23.67], [2.65, 0.07, 23.69], [2.72, 1.77, 24.64], [1.4, 4.41, 24.71], [2.62, 4.68, 36.69], [2.08, 3.05, 34.93], [2.62, 4.68, 33.17], [2.08, 3.05, 31.41], [2.61, 4.68, 29.64], [2.08, 3.04, 27.89], [2.68, 4.67, 26.15], [3.69, 2.5, 36.69], [3.15, 0.86, 34.93], [3.69, 2.5, 33.17], [3.15, 0.86, 31.41], [3.69, 2.5, 29.65], [3.15, 0.86, 27.89], [3.75, 2.48, 26.09], [0.47, 3.59, 36.69], [5.29, 1.95, 34.93], [0.47, 3.59, 33.17], [5.29, 1.95, 31.41], [0.47, 3.59, 29.65], [5.3, 1.96, 27.88], [0.4, 3.6, 26.11], [1.54, 1.41, 36.69], [1.01, 5.23, 34.93], [1.54, 1.41, 33.17], [1.01, 5.23, 31.41], [1.55, 1.41, 29.65], [1.01, 5.24, 27.9], [1.49, 1.44, 26.12], [4.76, 0.32, 36.69], [4.22, 4.14, 34.93], [4.76, 0.32, 33.17], [4.22, 4.14, 31.41], [4.76, 0.32, 29.65], [4.21, 4.12, 27.88], [4.75, 0.32, 26.21]], "largest_force_eV_per_A": 0.044}, "notes_on_the_results": {"warnings": ["The Fermi level has reached r²SCAN's own conduction band, whose carriers hold it back, so the barriers are less sure. The edges are read just behind the relaxed atoms."]}, "run_times": ["structure search with the learned potential PET-MAD and D3 (83 atoms): 147 s on 16 vCPUs (AMD EPYC).", "r²SCAN+rVV10 potentials and edges of a bulk crystal in our DFT code (6 atoms): 7 s on 16 vCPUs (Intel Xeon).", "HSE06 band edges of a bulk crystal in our DFT code (6 atoms): 8 s on 16 vCPUs (AMD EPYC).", "r²SCAN+rVV10 relaxation of a slab in our DFT code, 3 runs (35 to 83 atoms): 62 to 1,481 s each on 16 vCPUs (Intel Xeon).", "r²SCAN+rVV10 single point of a slab in our DFT code, 3 runs (35 to 83 atoms): 60 to 634 s each on 16 vCPUs (Intel Xeon)."]}